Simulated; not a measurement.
{"title": "N dissolved in VC, between its sites and at its vacancies", "series": ["Light impurities in VC, at C vacancies", "Light impurities in VC, at V vacancies", "Light impurities in VC, between the sites", "N in conducting carbides, at vacancies", "N in conducting carbides, between the sites"], "method": "Plane-wave PAW DFT in VASP 6.6.1, in a neutral periodic cell of the ideal crystal, of fixed size, with no spin–orbit coupling. The supercells have no spin, though PBEsol tested the guest's main structures for a moment. The learned potentials PET-OMat-S 1.0 and PET-MAD-S 1.6 proposed structures and shaped the optimiser's steps, and give none of the values. r²SCAN relaxed them with quicker settings: a coarse 2×2×2 k-mesh, a smearing of 0.2 eV, a cutoff of 400 eV, and softer PAW datasets, some with fewer semicore shells. Those also gave the guest's force constants, by central differences with the host held still. Its final energies are single points at 500 eV, with the recommended or harder datasets, on a 5×5×5 mesh in the coarse mesh's density (Harris's energy), extrapolated from a smearing of 0.1 eV to none. For those each structure was given any symmetry that it had within 0.1 Å, and stretched to those datasets' lattice, which was relaxed at 800 eV. r²SCAN+rVV10, PBEsol and RPBE gave single points at those structures on the coarse mesh, stretched to each one's own lattice (for r²SCAN+rVV10 only to first order, by the pressure), and take r²SCAN's correction for the mesh and its force constants. Each relaxed its own gases and elements.", "search": "Each potential relaxed the guest from starts all over the crystal and within 2.8 Å of each vacancy, and shook the lowest forms. Forms with a neighbour of another element in the vacancy, and the guest at that neighbour's site, were also sought. r²SCAN screened the unlike low ones by single points, and relaxed the likeliest. A lower form can be missed, and the guest meets no other defect or guest. Twenty random cases were searched again, harder and from another seed but with the same potentials. They gave no lower interstitial, and one trap that was 0.04 eV lower. ", "definitions": "A solution energy is that of putting one guest atom in the crystal, in the lowest form found, and is positive where that costs energy. It's static unless it has the zero-point energies, of the guest and the gas alone. At a vacancy the guest may take the empty site or lie beside it, and the removed atom joins its own pure element (diamond; body-centred cubic V), so those energies are lower in a crystal that is poor in that element, and the sites are not for one equilibrium. A binding energy is that gained when an interstitial guest meets a vacancy that is already there. A solubility is the guests per host atom in equilibrium with 1 bar of each named gas, for an ideal gas and guests that don't meet. Above about −2 it only says how far the guest's activity must fall for the solution to be dilute, and any compound that the guest forms with the host would cap it. Values at a temperature count the guest's own harmonic vibrations and its equivalent places, but not the host's vibrations, expansion, melting or changes of phase, which can be worth a decade or two. A relaxation volume is the defect's swelling of the crystal at a fixed shape: the rise in the cell's pressure times its volume, over the bulk modulus for an even scaling of the perfect crystal. A free crystal's can differ much where the crystal is anisotropic or its atoms shift under pressure, and a small one even in sign. The strain energy is roughly what the even swelling would release, and hasn't been taken off.", "known_errors": "We found no sound measurement for this sort of guest and host, so these values are unchecked. In tests, a still finer mesh moved solution and binding energies by up to 0.07 eV (6%) in eight cases, harder datasets at 600 eV by up to 0.04 eV (1%) in six, and a self-consistent density moved five solution energies by up to 0.03 eV (1%). Seventeen metals' vacancies were within 3% of a second program's. The fine mesh's own correction can be 0.6 eV (20 to 60%), so the other methods, which borrow it, aren't wholly independent. The cell's size wasn't tested. Relaxation volumes come from the coarse mesh, and were up to 12% off for five interstitials, and probably about 20% for copper's vacancy, though one doubtful test gave 50%.", "doubts": ["In tests with spin in another program, r²SCAN gave this crystal moments, alone or around a vacancy, which are probably an error of that functional. These runs leave them out."], "host": {"name": "VC", "structure": "rock salt", "space_group": "Fm-3m (225)", "r²SCAN lattice constants, Å": [4.147, 4.147, 4.147], "r²SCAN bulk modulus, under a uniform stretch with no relaxation, GPa": 322, "supercell": "128 sites, about 12 Å or more from their images", "formation energy, eV per atom": {"r²SCAN": -0.58, "r²SCAN+rVV10": -0.59, "PBEsol": -0.53, "RPBE": -0.48}, "r²SCAN mean Bader charges, e": {"V": 1.58, "C": -1.58}}, "forms": {"as an interstitial": {"solution energy, eV": {"from N₂ gas": {"static": {"r²SCAN": 2.56, "r²SCAN+rVV10": 2.47, "PBEsol": 2.19, "RPBE": 2.77}, "with zero-point energies": {"r²SCAN": 2.59, "r²SCAN+rVV10": 2.49, "PBEsol": 2.21, "RPBE": 2.8}}, "from NH₃, leaving H₂": {"static": {"r²SCAN": 3.56, "r²SCAN+rVV10": 3.47, "PBEsol": 3.42, "RPBE": 3.59}, "with zero-point energies": {"r²SCAN": 3.14, "r²SCAN+rVV10": 3.05, "PBEsol": 3.01, "RPBE": 3.19}}}, "agreement": "r²SCAN, r²SCAN+rVV10, PBEsol and RPBE put the static solution energy from N₂ gas from 2.19 to 2.77 eV, a spread of 23% of r²SCAN's value.", "log₁₀ of the solubility in this form": {"under N₂": {"100 °C": {"r²SCAN": -38.0, "r²SCAN+rVV10": -36.8, "PBEsol": -33.0, "RPBE": -40.9}, "400 °C": {"r²SCAN": -22.5, "r²SCAN+rVV10": -21.8, "PBEsol": -19.8, "RPBE": -24.1}, "800 °C": {"r²SCAN": -15.3, "r²SCAN+rVV10": -14.9, "PBEsol": -13.6, "RPBE": -16.3}}, "under NH₃ and H₂": {"100 °C": {"r²SCAN": -41.3, "r²SCAN+rVV10": -40.1, "PBEsol": -39.6, "RPBE": -41.9}, "400 °C": {"r²SCAN": -21.8, "r²SCAN+rVV10": -21.1, "PBEsol": -20.9, "RPBE": -22.2}, "800 °C": {"r²SCAN": -12.5, "r²SCAN+rVV10": -12.1, "PBEsol": -12.0, "RPBE": -12.8}}}, "r²SCAN's lowest form": {"form": "The guest is on a site of C, 0.12 Å from its centre. An atom of C (3.2 Å from the guest) lies off the sites, or shares one.", "guest's nearest atoms' distances, Å": {"V": [1.87, 1.96, 2.16, 2.16, 2.17, 2.17]}, "guest's Bader charge, e": -1.55, "guest's Bader volume, Å³": 9.8, "quanta of the guest's vibrations, meV": [57, 58, 86], "relaxation volume, Å³": 7.3, "strain energy of the fixed cell, eV": 0.05, "atoms around the guest (x y z from it, Å)": "V -0.25 0.25 -1.83; V 0.04 -0.04 1.96; V -2.16 -0.03 -0.05; V 0.03 2.16 -0.05; V 0.05 -2.17 -0.09; V 2.17 -0.05 -0.09; C 0.04 2.04 1.99; C -2.04 -0.04 1.99; C 2.12 -0.04 1.97; C 0.04 -2.12 1.97; C -2.06 2.06 -0.08; C 2.11 2.03 -0.11; C -2.03 -2.11 -0.11; C 0.09 -1.94 -2.24; C 1.94 -0.09 -2.24; C 2.12 -2.12 -0.11; C -2.13 0.00 -2.15; C 0.00 2.13 -2.15; C 0.82 -0.82 -2.96; V -2.04 2.04 1.97"}, "other low forms": [{"static energy over that form, eV": {"r²SCAN": 0.04, "r²SCAN+rVV10": 0.04, "PBEsol": 0.09, "RPBE": 0.05}, "in r²SCAN": {"form": "The guest is on a site of C, 0.17 Å from its centre. An atom of C (2.4 Å from the guest) lies off the sites, or shares one.", "guest's nearest atoms' distances, Å": {"V": [2.03, 2.03, 2.03, 2.24, 2.24, 2.24], "C": [2.39]}, "guest's Bader charge, e": -1.51, "guest's Bader volume, Å³": 10.0, "quanta of the guest's vibrations, meV": [56, 56, 63], "relaxation volume, Å³": 7.5, "strain energy of the fixed cell, eV": 0.05, "atoms around the guest (x y z from it, Å)": "V -2.03 -0.08 0.08; V 0.08 -0.08 -2.03; V 0.08 2.03 0.08; V -0.02 -2.24 -0.02; V -0.02 0.02 2.24; V 2.24 0.02 -0.02; C 1.38 -1.38 1.38; C -1.99 -0.08 -1.99; C -1.99 1.99 0.08; C 0.08 1.99 -1.99; C 0.09 2.01 2.17; C 0.09 -2.17 -2.01; C 2.17 2.01 0.09; C 2.17 -0.09 -2.01; C -2.01 -2.17 0.09; C -2.01 -0.09 2.17; C 2.10 -0.25 2.10; C 2.10 -2.10 0.25; C 0.25 -2.10 2.10; V -2.00 2.00 -2.00"}}]}, "at the C vacancy": {"lone vacancy's formation energy, eV": {"r²SCAN": -0.55, "r²SCAN+rVV10": -0.45, "PBEsol": -0.58, "RPBE": -0.76}, "solution energy, with the making of the vacancy, eV": {"from N₂ gas": {"static": {"r²SCAN": -1.27, "r²SCAN+rVV10": -1.4, "PBEsol": -1.4, "RPBE": -0.74}, "with zero-point energies": {"r²SCAN": -1.26, "r²SCAN+rVV10": -1.39, "PBEsol": -1.39, "RPBE": -0.73}}, "from NH₃, leaving H₂": {"static": {"r²SCAN": -0.28, "r²SCAN+rVV10": -0.4, "PBEsol": -0.17, "RPBE": 0.08}, "with zero-point energies": {"r²SCAN": -0.71, "r²SCAN+rVV10": -0.83, "PBEsol": -0.59, "RPBE": -0.34}}}, "binding energy, eV": {"static": {"r²SCAN": 3.28, "r²SCAN+rVV10": 3.42, "PBEsol": 3.01, "RPBE": 2.75}, "with zero-point energies": {"r²SCAN": 3.29, "r²SCAN+rVV10": 3.43, "PBEsol": 3.03, "RPBE": 2.77}}, "agreement": "r²SCAN, r²SCAN+rVV10, PBEsol and RPBE put the static binding energy from 2.75 to 3.42 eV, a spread of 20% of r²SCAN's value.", "log₁₀ of the vacancies per host atom that would trap half of the guests": {"100 °C": {"r²SCAN": -43.4, "r²SCAN+rVV10": -45.2, "PBEsol": -39.8, "RPBE": -36.3}, "400 °C": {"r²SCAN": -23.6, "r²SCAN+rVV10": -24.6, "PBEsol": -21.6, "RPBE": -19.6}, "800 °C": {"r²SCAN": -14.4, "r²SCAN+rVV10": -15.0, "PBEsol": -13.2, "RPBE": -11.9}}, "in r²SCAN": {"form": "The guest is on a site of C, 0.0 Å from its centre.", "guest's nearest atoms' distances, Å": {"V": [2.12, 2.12, 2.12, 2.12, 2.12, 2.12]}, "guest's Bader charge, e": -1.56, "guest's Bader volume, Å³": 10.3, "quanta of the guest's vibrations, meV": [59, 59, 59], "relaxation volume, Å³": -0.3, "strain energy of the fixed cell, eV": 0.0, "atoms around the guest (x y z from it, Å)": "V -2.12 0.00 0.00; V 0.00 -2.12 0.00; V 0.00 0.00 2.12; V 0.00 0.00 -2.12; V 0.00 2.12 0.00; V 2.12 0.00 0.00; C 0.00 2.07 2.07; C 0.00 -2.07 -2.07; C 2.07 0.00 2.07; C 2.07 -2.07 0.00; C -2.07 0.00 -2.07; C -2.07 2.07 0.00; C 2.07 2.07 0.00; C 2.07 0.00 -2.07; C 0.00 2.07 -2.07; C -2.07 -2.07 0.00; C -2.07 0.00 2.07; C 0.00 -2.07 2.07"}}, "at the V vacancy": {"lone vacancy's formation energy, eV": {"r²SCAN": 4.51, "r²SCAN+rVV10": 4.73, "PBEsol": 4.19, "RPBE": 3.62}, "solution energy, with the making of the vacancy, eV": {"from N₂ gas": {"static": {"r²SCAN": 3.4, "r²SCAN+rVV10": 3.38, "PBEsol": 2.95, "RPBE": 3.27}, "with zero-point energies": {"r²SCAN": 3.42, "r²SCAN+rVV10": 3.4, "PBEsol": 2.97, "RPBE": 3.29}}, "from NH₃, leaving H₂": {"static": {"r²SCAN": 4.39, "r²SCAN+rVV10": 4.38, "PBEsol": 4.18, "RPBE": 4.08}, "with zero-point energies": {"r²SCAN": 3.97, "r²SCAN+rVV10": 3.96, "PBEsol": 3.77, "RPBE": 3.68}}}, "binding energy, eV": {"static": {"r²SCAN": 3.67, "r²SCAN+rVV10": 3.82, "PBEsol": 3.42, "RPBE": 3.12}, "with zero-point energies": {"r²SCAN": 3.67, "r²SCAN+rVV10": 3.82, "PBEsol": 3.43, "RPBE": 3.13}}, "agreement": "r²SCAN, r²SCAN+rVV10, PBEsol and RPBE put the static binding energy from 3.12 to 3.82 eV, a spread of 19% of r²SCAN's value.", "log₁₀ of the vacancies per host atom that would trap half of the guests": {"100 °C": {"r²SCAN": -48.5, "r²SCAN+rVV10": -50.5, "PBEsol": -45.2, "RPBE": -41.1}, "400 °C": {"r²SCAN": -26.3, "r²SCAN+rVV10": -27.5, "PBEsol": -24.5, "RPBE": -22.3}, "800 °C": {"r²SCAN": -16.1, "r²SCAN+rVV10": -16.8, "PBEsol": -15.0, "RPBE": -13.5}}, "the lone vacancy, in r²SCAN": "Its lowest form found isn't the plain one. Sites with no atom of their own within 0.7 Å: V (0.0 Å from the emptied site), C (2.1 Å from the emptied site), C (2.1 Å from the emptied site). An atom of C (0.8 Å from the emptied site) lies off the sites, or shares one. An atom of C (0.8 Å from the emptied site) lies off the sites, or shares one.", "in r²SCAN": {"form": "The guest is on a site of C, 0.11 Å from its centre. Sites with no atom of their own within 0.7 Å: V (2.2 Å from the guest), C (4.3 Å from the guest). An atom of C (2.7 Å from the guest) lies off the sites, or shares one. An atom of C (2.7 Å from the guest) lies off the sites, or shares one.", "guest's nearest atoms' distances, Å": {"V": [2.02, 2.06, 2.06, 2.06, 2.06]}, "guest's Bader charge, e": -1.45, "guest's Bader volume, Å³": 10.1, "quanta of the guest's vibrations, meV": [62, 64, 65], "relaxation volume, Å³": -0.9, "strain energy of the fixed cell, eV": 0.0, "atoms around the guest (x y z from it, Å)": "V 0.00 0.00 -2.02; V 0.01 -2.06 0.07; V -2.06 0.01 0.07; V 2.06 -0.01 0.07; V -0.01 2.06 0.07; C 0.52 0.52 2.61; C -0.52 -0.52 2.61; C -2.08 0.00 -1.98; C 0.00 -2.08 -1.98; C 0.00 2.08 -1.98; C 2.08 0.00 -1.98; C 1.87 0.04 2.22; C 0.04 1.87 2.22; C -0.04 -1.87 2.22; C -1.87 -0.04 2.22; C 2.07 -2.07 0.11; C -2.07 2.07 0.11; C 2.07 2.07 0.10; C -2.07 -2.07 0.10"}}}, "run_times": ["a perfect crystal, relaxed in r²SCAN in VASP, 4 runs (1 to 2 atoms): 64 to 152 s each on 32 vCPUs (AMD EPYC, Intel Xeon).", "a perfect crystal, relaxed in PBEsol in VASP, 3 runs (1 to 2 atoms): 40 to 49 s each on 32 vCPUs (AMD EPYC).", "a perfect crystal, relaxed in RPBE in VASP, 3 runs (1 to 2 atoms): 35 to 57 s each on 32 vCPUs (AMD EPYC, Intel Xeon).", "a perfect crystal, relaxed in r²SCAN+rVV10 in VASP, 3 runs (1 to 2 atoms): 68 to 111 s each on 32 vCPUs (AMD EPYC).", "a reference gas, relaxed in r²SCAN in VASP, with its vibrations, 3 runs (2 to 4 atoms): 197 to 542 s each on 16 vCPUs (AMD EPYC).", "a reference gas, relaxed in PBEsol in VASP, with its vibrations, 3 runs (2 to 4 atoms): 131 to 211 s each on 16 vCPUs (AMD EPYC).", "a reference gas, relaxed in RPBE in VASP, with its vibrations, 3 runs (2 to 4 atoms): 90 to 210 s each on 16 vCPUs (AMD EPYC).", "a reference gas, relaxed in r²SCAN+rVV10 in VASP, with its vibrations, 3 runs (2 to 4 atoms): 550 to 1,448 s each on 16 vCPUs (AMD EPYC).", "single points in r²SCAN and r²SCAN+rVV10 in VASP, with Bader charges by critic2, and r²SCAN's levels on the fine mesh, 8 runs (127 to 129 atoms): 2,895 to 6,774 s each on 32 vCPUs (AMD EPYC, Intel Xeon).", "a PBEsol single point in VASP, on the coarse mesh, 8 runs (127 to 129 atoms): 751 to 2,517 s each on 16 vCPUs (AMD EPYC, Intel Xeon).", "a RPBE single point in VASP, on the coarse mesh, 8 runs (127 to 129 atoms): 1,016 to 1,686 s each on 16 vCPUs (AMD EPYC, Intel Xeon).", "a search for forms and paths with the learned potential PET-OMat-S 1.0, which only proposes structures (129 atoms): 4,030 s on 8 vCPUs (Intel Xeon).", "a search for forms and paths with the learned potential PET-MAD-S 1.6, which only proposes structures (129 atoms): 5,447 s on 8 vCPUs (Intel Xeon).", "the choice of the next runs, with any further paths from the learned potential PET-OMat-S 1.0, 12 runs: 4 to 40 s each on 4 vCPUs (AMD EPYC, Intel Xeon).", "a r²SCAN single point in VASP, to screen a proposed structure, 66 runs (127 to 129 atoms): 673 to 2,797 s each on 16 vCPUs (AMD EPYC, Intel Xeon).", "a r²SCAN relaxation in VASP, with the guest's force constants, 4 runs (128 to 129 atoms): 2,639 to 3,029 s each on 32 vCPUs (AMD EPYC, Intel Xeon).", "a r²SCAN search for a saddle in VASP, with the guest's force constants and a descent to its ends, 3 runs (129 atoms): 8,693 to 11,759 s each on 32 vCPUs (AMD EPYC).", "a r²SCAN search for a saddle in VASP, from an elastic band, with the guest's force constants and a descent to its ends (129 atoms): 20,658 s on 32 vCPUs (AMD EPYC).", "PBEsol single points in VASP, with and without spin, 4 runs (128 to 129 atoms): 2,565 to 3,128 s each on 16 vCPUs (AMD EPYC).", "a search for single sites' forms with the learned potential PET-MAD-S 1.6, which only proposes structures, 2 runs (127 atoms): 349 to 352 s each on 4 vCPUs (Intel Xeon).", "a search for single sites' forms with the learned potential PET-OMat-S 1.0, which only proposes structures, 2 runs (127 atoms): 249 to 253 s each on 4 vCPUs (Intel Xeon).", "a r²SCAN relaxation in VASP, 5 runs (127 atoms): 1,426 to 2,489 s each on 32 vCPUs (AMD EPYC, Intel Xeon).", "a search for the guest's forms at a vacancy with the learned potential PET-OMat-S 1.0, which only proposes structures, 4 runs (128 atoms): 104 to 260 s each on 8 vCPUs (AMD EPYC, Intel Xeon).", "a search for the guest's forms at a vacancy with the learned potential PET-MAD-S 1.6, which only proposes structures, 2 runs (128 atoms): 150 to 389 s each on 8 vCPUs (Intel Xeon)."]}